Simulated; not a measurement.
{"formula": "FrKH4", "space_group": "P1", "property": "effective masses", "method": {"name": "r²SCAN without spin–orbit coupling or phonons, as the bare bands' conductivity masses, averaged over each edge's carriers at 300 K", "program": "The DFT code and BoltzTraP2 26.3.1", "known_error": "In our tests against HSE06 with spin–orbit coupling, r²SCAN's mean masses were 8% off for the electrons of 12 semiconductors and 13% off for the holes of nine, which were mostly too light."}, "notes": ["A carrier's mass is the harmonic mean over directions.", "The distance to the next band is the least at one k-point, among the states within 0.1 eV of the edge.", "Spin–orbit coupling on its heavy atoms can change the masses markedly.", "Coordinates of k are in the reciprocal axes of the conventional cell.", "The remaining notes are on the crystal's structure and ground state.", "Nearly all the compounds of Fr from which the hull is built are copies of like elements' compounds, so a missing competing phase is likelier than usual.", "The gap in r²SCAN is typically 20 to 30% too narrow, by our tests."], "values": {"electron_mass_mₑ": 1.2, "electron_masses_by_direction_mₑ": {"at 7° from a": 0.64, "at 18° from b": 1.5, "at 17° from the normal to the ab plane": 2.9}, "electron_density_of_states_mass_mₑ": 2.0, "effective_density_of_conduction_states_at_300_K_per_cm3": 6.9e+19, "conduction_bottom_at": "near k = (0.5, 0.06, −0.27)", "distance_to_the_next_conduction_band_eV": 0.44, "hole_mass_mₑ": 2.1, "hole_masses_by_direction_mₑ": {"at 14° from the normal to the bc plane": 1.4, "at 16° from c": 2.4, "at 6° from b": 3.4}, "hole_density_of_states_mass_mₑ": 3.0, "effective_density_of_valence_states_at_300_K_per_cm3": 1.3e+20, "valence_top_at": "near k = (0.02, −0.26, 0.34)", "distance_to_the_next_valence_band_eV": 0.18}, "structure": {"cell": {"a": 4.576, "b": 7.774, "c": 8.236, "alpha": 103.33, "beta": 106.79, "gamma": 90.54}, "sites": [["Fr", "1a", 0, 0, 0], ["Fr", "1a", 0.2639, 0.8383, 0.4881], ["K", "1a", 0.3374, 0.392, 0.5898], ["K", "1a", 0.5773, 0.4669, 0.1313], ["H", "1a", 0.1414, 0.3874, 0.2539], ["H", "1a", 0.2546, 0.6675, 0.8172], ["H", "1a", 0.4128, 0.6916, 0.8839], ["H", "1a", 0.4156, 0.1854, 0.8169], ["H", "1a", 0.6241, 0.8291, 0.2111], ["H", "1a", 0.6995, 0.0849, 0.351], ["H", "1a", 0.7324, 0.1822, 0.4012], ["H", "1a", 0.8401, 0.6115, 0.6233]], "relaxed_in": "r²SCAN", "starting_structure": "a guess, made by putting other elements into another crystal's structure, with its cell estimated from like compounds, by learned potentials and a fit to DFT's volumes"}, "ground_state": {"method": "r²SCAN", "program": "dft", "energy_above_hull_meV_per_atom": 47, "magnetic_order": "none"}, "run_times": {"this_property": ["r²SCAN single point with band energies, 5 runs (12 atoms, 45 k-points): from 7 s (bands at 113 k-points) to 50 s (bands at 320 k-points) on 16 vCPUs, summing to 3.2 min.", "r²SCAN single point with band energies (12 atoms, 45 k-points, bands at 2 k-points): 27 s on 4 vCPUs (Intel Xeon).", "BoltzTraP2, band interpolation and Boltzmann transport (12 atoms, 5 bands, 624 irreducible k-points): 13 s on 4 vCPUs (AMD EPYC).", "Together these used 55 vCPU-minutes."]}}